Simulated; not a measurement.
{"reaction": "Ru(Me-amd)2(CO)2 + HCl → Ru(Me-amd)Cl(CO)2 + HMe-amd", "what": "Protolysis in the gas: the Cl of HCl takes the place of Me-amd on Ru, and that leaves with its H.", "abbreviations": {"HMe-amd": "N,N'-dimethylacetamidine, C4H10N2", "Me-amd": "N,N'-dimethylacetamidinate, C4H9N2"}, "about": "One reaction of two uncharged molecules in the gas. The first is a precursor for atomic layer or chemical vapour deposition, a fragment of one or the product of its earlier exchanges, and the other a co-reactant, etchant, by-product or radical that it may meet. Such reactions run where doses overlap, and are only analogues of those on a surface. The reaction was listed by rule, so the same pair may react faster in another way, and its molecules may never have been made. Each is taken as a monomer, though some, such as BH3 and many of Al's, dimerise. Formulas show which atoms are joined, and no multiple bonds.", "method": {"program": "PySCF 2.15.1, in Gaussian basis sets with density fitting. Elements beyond Kr have scalar-relativistic core potentials, and lighter ones no relativity.", "search": "The learned potential OrbMol-v2 searched each molecule's shapes, conformers and spins. It sought the path from random guesses with the bonds half made, and by drawing the free molecules together, and followed each saddle down on both sides. Isomers of one complex are taken to interconvert freely.", "structures": "The lowest few forms of each molecule and the lowest path's saddles were relaxed in ωB97X-D3(BJ), in def2-TZVP with def2-SVP on C and H. So were that path's intermediates, and the reactants' complex and the deepest one where the potential binds them by over 34 kJ/mol, in one whole spin. That functional also gave the harmonic vibrations (by finite differences), the dipoles, the Mayer bond orders and the Hirshfeld charges, whose free atoms are spherical, spin-restricted Hartree–Fock ones. A structure that is marked as repeated is ωB97X-V's instead, as are its vibrations.", "energies": "Single points on those structures in def2-TZVPD, with no counterpoise correction. ωB97M-V is the main method, and each molecule has the spin that is lowest in it. Open shells are unrestricted, and so is a singlet saddle, pair's complex or molecule with a partly filled d shell, where ωB97X-D3(BJ) finds that lower. Those states were tested for stability only in that functional, from which the others start. The d⁰ molecules of Cr, Ru and Os were tested too, unless a doubt says otherwise, but are taken as open shells only where all four functionals prefer that by 8 kJ/mol or more, since exact exchange favours it. Other singlet molecules are restricted and untested. r²SCAN has no exact exchange, and usually puts barriers too low. Spin–orbit coupling is left out, but for the levels of free O, OH and halogen atoms, which are from separate first-order PBE0 runs in our DFT code.", "thermal_terms": "Ideal gases at 1 bar, of rigid rotors with unscaled harmonic vibrations, each in one conformer. The entropy of modes under about 100 cm⁻¹ is damped by Grimme's formula. All the methods share these terms."}, "known_errors": ["Against measurements on small molecules, ωB97M-V missed three of our five marks. Its reaction enthalpies are off by 7 kJ/mol on average (8%) in 27 cases with no transition metal, which passed, and by 20 (24%) in 14 with one, which missed. Its 16 rates of abstraction are off threefold on average, which passed. Its 12 other rates are off twentyfold, and their changes between like cases by 106%, which missed. The worst are its only two of transition metals: Ti(NMe2)4 with NH3 is ten million times too slow, for no known reason, and Fe(CO)4 with H2, which changes spin, 20,000 times too fast. Its 20 activation energies are off by 7 kJ/mol (42%), which missed. In that order CCSD(T), which lacks that Ti case, is off by 6%, 16%, elevenfold, eightfold and 21%. Four more cases have no calculated rate. Nearly all the rates are of silanes and germanes, and none is of Mo, W, Ru, Rh or Ir, nor of an exchange between centres, a silylation, an addition to an oxo or a transfer of O.", "In 47 random cases with a rate, most of them small, a separate search from other random starts gave one over ten times higher in 1 (2%), by 300,000 times, and over ten times lower in 2.", "DFT refines only the potential's lowest saddle for a stage, unless that fails. "], "molecules": {"Ru(Me-amd)2(CO)2": {"spin": "singlet", "reacting_bonds": ["Ru–N 2.09 Å, order 0.52; summed over that group's 2 donor atoms, 1.02"], "charges_e": ["Ru +0.42"], "dipole_D": 4.55, "symmetry_number": 2}, "HCl": {"spin": "singlet", "reacting_bonds": ["H–Cl 1.28 Å, order 0.99"], "dipole_D": 1.26, "symmetry_number": 1}, "Ru(Me-amd)Cl(CO)2": {"repeated": "So it was repeated in ωB97X-V, which gave any structure and vibrations here. ", "spin": "singlet", "reacting_bonds": ["Ru–Cl 2.33 Å, order 0.89"], "charges_e": ["Ru +0.43"], "dipole_D": 6.69, "symmetry_number": 1}, "HMe-amd": {"spin": "singlet", "reacting_bonds": ["H–N 1.00 Å, order 0.97"], "dipole_D": 2.53, "symmetry_number": 1}}, "reaction_enthalpy_at_298_K_kJ_mol": {"ωB97M-V": 28.3, "PW6B95-D3(BJ)": 24.6, "PBE0-D3(BJ)": 25.3, "r²SCAN-D4": 24.9, "range": "3.7 kJ/mol, 14% of their mean size", "signs": "agree"}, "of_which_zero_point_kJ_mol": 12.0, "reaction_entropy_at_298_K_J_mol_K": 54.2, "ωB97M-V_reaction_free_energy_at_1_bar_kJ_mol": {"100 °C": 6.8, "200 °C": -0.4, "300 °C": -7.7, "400 °C": -15.2}, "paths": [{"whole_spin": "singlet", "tries": 288, "path": "The lowest found, which DFT didn't confirm whole, so it has no rate. A lower one may exist.", "stages": [{"no_saddle_in_DFT": "The potential has one between the reactants' complex and an intermediate. DFT converged no saddle from it.", "electronic_energy_of_the_potentials_saddle_over_the_free_reactants_kJ_mol": {"ωB97M-V": -9.4, "PW6B95-D3(BJ)": -12.1, "PBE0-D3(BJ)": -8.1, "r²SCAN-D4": -5.5, "range": "6.6 kJ/mol, 75% of their mean size", "signs": "agree"}}, {"saddle_between": "an intermediate that of the reacting bonds has only the old Ru–N and the new H–N and the products' complex, by descents on the potential, whose saddle is like this one", "imaginary_mode_cm-1": "104i", "enthalpy_over_the_free_reactants_at_298_K_kJ_mol": {"ωB97M-V": -19.5, "PW6B95-D3(BJ)": -15.6, "PBE0-D3(BJ)": -23.3, "r²SCAN-D4": -24.0, "range": "8.4 kJ/mol, 41% of their mean size", "signs": "agree"}, "of_which_zero_point_kJ_mol": 16.8, "entropy_at_298_K_J_mol_K": -167.6, "parting": ["Ru–N 2.09 Å, order 0.42; summed over that group's 2 donor atoms, 0.65", "H–Cl 1.89 Å, order 0.36"], "forming": ["Ru–Cl 3.37 Å, order 0.16", "H–N 1.07 Å, order 0.73"], "charge_on_the_first_reactants_atoms_e": 0.42, "structure_Å": "Ru 0.00 0.00 0.00; C -1.97 2.27 2.20; H -1.77 3.14 1.55; H -2.96 1.87 1.96; H -1.97 2.62 3.25; N -0.92 1.30 1.93; C -0.85 0.09 2.59; C -1.56 -0.10 3.89; H -1.21 0.64 4.63; H -1.43 -1.11 4.30; H -2.64 0.07 3.74; N -0.18 -0.79 1.93; C 0.19 -2.11 2.41; H -0.40 -2.87 1.87; H 1.25 -2.28 2.18; H 0.04 -2.23 3.49; C -3.33 -0.29 -0.02; H -3.95 0.60 0.18; H -3.90 -0.96 -0.69; H -3.20 -0.82 0.93; N -2.03 0.03 -0.56; C -1.80 0.95 -1.50; C -2.87 1.76 -2.18; H -3.05 2.68 -1.62; H -2.56 2.03 -3.20; H -3.80 1.19 -2.24; N -0.50 1.08 -1.68; C 0.18 2.11 -2.44; H -0.50 2.60 -3.15; H 0.60 2.87 -1.75; H 1.01 1.66 -3.00; C 1.89 0.31 0.17; O 3.02 0.36 0.19; C 0.34 -1.51 -0.93; O 0.53 -2.48 -1.51; Cl 1.21 3.01 0.91; H -0.01 1.81 1.71"}], "lowest_complexes_found": [{"what": "the products' complex", "enthalpy_over_the_free_reactants_at_298_K_kJ_mol": {"ωB97M-V": -128.7, "PW6B95-D3(BJ)": -122.0, "PBE0-D3(BJ)": -123.2, "r²SCAN-D4": -119.3, "range": "9.4 kJ/mol, 8% of their mean size", "signs": "agree"}, "entropy_at_298_K_J_mol_K": -158.7, "parting": ["Ru–N 2.17 Å, order 0.38", "H–Cl 2.10 Å, order 0.18"], "forming": ["Ru–Cl 2.42 Å, order 0.75", "H–N 1.02 Å, order 0.90"], "charge_on_the_first_reactants_atoms_e": 0.26}, {"what": "an intermediate that of the reacting bonds has only the old Ru–N and the new H–N", "enthalpy_over_the_free_reactants_at_298_K_kJ_mol": {"ωB97M-V": -43.2, "PW6B95-D3(BJ)": -32.7, "PBE0-D3(BJ)": -45.5, "r²SCAN-D4": -41.2, "range": "12.8 kJ/mol, 31% of their mean size", "signs": "agree"}, "entropy_at_298_K_J_mol_K": -159.1, "parting": ["Ru–N 2.13 Å, order 0.39; summed over that group's 2 donor atoms, 0.86", "H–Cl 1.85 Å, order 0.40"], "forming": ["Ru–Cl 4.45 Å, order 0.03", "H–N 1.09 Å, order 0.71"], "charge_on_the_first_reactants_atoms_e": 0.47}]}], "notes_on_the_results": {"doubts": ["At 100 °C and 1 bar a complex's free energy in ωB97M-V is 70 kJ/mol under both the free reactants' and the products'. So once collisions have cooled it the pair can be held there."]}, "run_times": ["search over shapes, conformers and spins, with the learned potential OrbMol-v2 (35 atoms): 506 s on 16 vCPUs (AMD EPYC).", "ωB97X-D3(BJ) relaxations and vibrations, and single points in four functionals, in PySCF (35 atoms): 7,007 s on 32 vCPUs (AMD EPYC).", "search over shapes, conformers and spins, with the learned potential OrbMol-v2, 3 runs (2 to 21 atoms): 10 to 116 s each on 4 vCPUs (AMD EPYC).", "ωB97X-D3(BJ) relaxations and vibrations, and single points in four functionals, in PySCF (2 atoms): 8 s on 4 vCPUs (AMD EPYC).", "ωB97X-D3(BJ) relaxations and vibrations, and single points in four functionals, in PySCF (21 atoms): 5,873 s on 16 vCPUs (AMD EPYC).", "ωB97X-D3(BJ) relaxations and vibrations, and single points in four functionals, in PySCF (16 atoms): 518 s on 8 vCPUs (Intel Xeon).", "search for a reaction's path, with the learned potential OrbMol-v2, 2 runs (37 atoms): 2,764 to 4,883 s each on 16 vCPUs (AMD EPYC).", "ωB97X-D3(BJ) saddle search and vibrations, and single points in four functionals, in PySCF, 2 runs (37 atoms): 8,054 to 29,684 s each on 32 vCPUs (AMD EPYC).", "ωB97X-D3(BJ) relaxation of a complex, its vibrations, and single points in four functionals, in PySCF, 2 runs (37 atoms): 9,709 to 11,332 s each on 32 vCPUs (AMD EPYC, Intel Xeon).", "ωB97X-V relaxations and vibrations, and single points in four functionals, in PySCF (21 atoms): 3,199 s on 32 vCPUs (AMD EPYC)."]}